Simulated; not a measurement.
{"formula": "Y2Ni2Sn3", "space_group": "Cmcm", "property": "plasma frequency and Fermi velocity", "method": {"name": "r²SCAN", "program": "The DFT code and BoltzTraP2 26.3.1", "known_error": "In our tests on 28 metals, its plasma frequencies missed the measured ones by 13% in the median and were mostly too high, most of all in the magnets Fe and FeSn, at 1.7 and 2.6 times the measured."}, "notes": ["BoltzTraP2 interpolated the bands from 2261 irreducible k-points. The sums over the Fermi surface are at 300 K, without spin–orbit coupling. The plasma frequency is Drude's, unscreened. All electrons are taken to have one mean free path λ, which isn't calculated. Correlations that make electrons heavier are left out."], "values": {"plasma_frequency_eV": 2.49, "rms_fermi_velocity_1e5_m_per_s": 3.17, "resistivity_times_mean_free_path_1e-16_ohm_m2": 27.7, "lowest_plasma_frequency_eV": 2.32, "highest_plasma_frequency_eV": 2.8, "resistivity_times_mean_free_path_along_best_axis_1e-16_ohm_m2": 23.0, "resistivity_times_mean_free_path_along_worst_axis_1e-16_ohm_m2": 33.6}, "structure": {"cell": {"a": 4.387, "b": 19.128, "c": 7.066}, "sites": [["Y", "4c", 0, 0.0397, 0.25], ["Y", "4c", 0, 0.8351, 0.25], ["Ni", "8f", 0, 0.2946, 0.5535], ["Sn", "4c", 0, 0.2164, 0.25], ["Sn", "8f", 0, 0.4253, 0.0455]], "relaxed_in": "r²SCAN", "starting_structure": "a guess, made by putting other elements into a known structure and scaling its cell"}, "ground_state": {"method": "r²SCAN", "program": "dft", "energy_above_hull_meV_per_atom": 62, "magnetic_order": "none"}, "notes_on_the_results": {"notes": ["The plasma frequency is 2.80 eV along a, 2.32 along c and 2.32 along b, with a root mean square of 2.49. On their own k-mesh, these sums have 0.50 states per eV and atom at the Fermi level.", "The resistivity times λ is 23.0 × 10⁻¹⁶ Ω m² along a, 28.7 along c and 33.6 along b, with a harmonic mean of 27.7."]}, "run_times": {"this_property": ["r²SCAN single point with band energies, 10 runs (14 atoms, 162 k-points): from 8 s (bands at 62 k-points) to 83 s (bands at 1,130 k-points) on 16 vCPUs, summing to 8.1 min.", "BoltzTraP2, band interpolation and Boltzmann transport, 5 runs (14 atoms, 7 bands): from 2 s (62 irreducible k-points) to 33 s (2,261 irreducible k-points) on 4 vCPUs (AMD EPYC), summing to 46 s.", "Together these used 2.2 vCPU-hours."]}}